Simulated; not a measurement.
{"film": "amorphous In–W oxide (In:W = 5:1)", "defect": "an oxygen vacancy", "series": "Oxygen vacancies in amorphous In–W oxide (In:W = 5:1), from site to site", "method": "Plane-wave PAW DFT in our DFT code, at the one k-point (¼, ¼, ¼) and at the film's own fixed lattice. r²SCAN found the structures, with the middle of a smooth cutoff at 330 eV in the searches and then at 540 eV. HSE06, DD-PBE0 and HISS are single points at those structures, at 510 eV. DD-PBE0 has 1/ε∞ = 0.258 of exact exchange, by the film's calculated ε∞, and HISS is a double range-separated hybrid. An even number of electrons was relaxed without spin, and then tested for a lower magnetic state in r²SCAN, but in the hybrids' single points only at saddles with a narrow gap, and where W has about a fifth or more of r²SCAN's highest filled level. \"HSE06, relaxed\" is no single point, but has each structure converged again in HSE06. At each charge DFT relaxed starting structures about the site, and for a full shell that stayed there a learned potential proposed more. The lowest form at the site was taken, which needn't be the lowest in the cell. Where hops were searched, it then settled, step by step, into any lower minimum that it reaches with its electrons kept, either over less than 0.2 eV or, if that minimum is no hop away, by a way no higher than its lowest hop. Values are for the settled form unless they say otherwise. No search was made for single electrons on one or two W ions, which r²SCAN may not hold. A vacancy lies at that O site of the perfect film which is left over when all O are matched to those by the least movement, so it can move while trapped electrons stay on some of the same metals. An ionised one often settles at another site, and its main level then includes that move. Annealing, which wasn't done, would let an ionised one find lower sites and the glass close up further about it, and so raise its levels. Where no other start held two electrons, some moved metals or an O by 1 to 3 Å to make room for them, and how fast such a form arises is unknown. A hop moves an O or H by over 1.5 Å to another site, or changes what an H is bonded to. It keeps any trapped electrons at every minimum and saddle on its way, and in r²SCAN has a barrier back of at least 0.15 eV. Its barrier is r²SCAN's highest saddle over the start, with no zero-point energy or correction for images. Where it has several, those within 0.1 eV of that one were tested too, and some lower ones, as where its prefactor is large. Its rate adds the waiting time over any of them that lengthens the wait by a quarter or more in some method. An untested one may still be the slowest. A rate is along that one way, and counts no time in any minimum but the start. A hop's end may fall further. A single hop may be undone, so these aren't the activation energies of diffusion. Climbing-image nudged elastic bands (NEBs) ran towards the likeliest neighbouring minima. A saddle was sought at each hump, and any that converged was relaxed down both sides, until saddles, or NEBs with no hump, joined the two ends, or a few rounds had run. The lowest hops found are given, with each sort of end in turn. Rates are from harmonic transition-state theory with quantum modes and no thermal expansion, times Skodje and Truhlar's tunnelling factor for a parabolic barrier. A prefactor is one saddle's rate divided by exp(−barrier/kT), so it includes the zero-point energy, which the barrier leaves out. Every method's rate has r²SCAN's prefactor, in which any other mode within 15 cm⁻¹ of zero counts as 15. The modes are the whole cell's, at the lower cutoff. Structures and charges are r²SCAN's. A metal counts as bonded to O and to H within 2.65 and 2.45 Å for In and 2.55 and 2.25 Å for W. A bond to O is broken or made if it passes that by 0.15 Å on both sides. Coordinates are in Å from the O, the vacant site, the H or the middle of two H.", "film's_making": "The film is modelled by 6 cubic and periodic cells of 165 atoms, with no surface and no hydrogen of their own. They're fully oxidised (In at +3, W at +6), so no cation dopes them, and they have no carriers. A learned potential cooled each from a melt, at 30 K/ps from 1,900 to 700 K, at no pressure. Its cations began mixed at random, and cells so small can't show whether they would separate. r²SCAN relaxed the cells to zero pressure, though a cube keeps a shear stress, mostly of 1 to 2 GPa, and aged them: it put a vacancy (neutral, and +2) or a proton at each O, or a hydride beside each metal atom, relaxed, undid that and relaxed again, and kept forms that were over 0.04 eV lower with no O–O or metal–metal bond. A wider search can still find lower ones. A sputtered or ALD film isn't made so, and its structure may differ.", "known_errors": "A random sample of defects was repeated, across some tens of amorphous oxides of In or Sn with various other cations. At the same structures, 55 r²SCAN barriers differed in VASP by 0.04 eV (root mean square; 5% of their mean). Against the RPA at the same structures, 227 barriers differed by 14% of their mean in r²SCAN, 8% in HSE06, 7% in DD-PBE0 and 18% in HISS (root mean squares). On average r²SCAN's were 7% lower, and HISS's 7% higher. The following tests are of the same methods in amorphous In–Ga–Zn oxides, and not in this film. At 34 sites r²SCAN's search was repeated with twice the effort and another seed. Of their 50 lowest barriers, 37 stayed within 0.05 eV. The rest moved by a median of 24%, and three several-fold, mostly as the defect began in another form. At the full cutoff and with opposite finite differences, 12 hops' r²SCAN prefactors moved by 0.08 of a decade (root mean square; 20%), but the harmonic approximation itself wasn't tested. Converged again in cells eight times as large, in r²SCAN at the lower cutoff, 61 barriers moved by 0.10 eV (root mean square; 12% of their mean), and most where the defect rearranges the film widely. Nine more had saddles whose filled level lay over r²SCAN's conduction edge or within 0.3 eV of it, and at least four of those ionised. Even with their electrons kept at the defect, the nine fell by 25% on average (17% in HSE06 at those structures), and two by over 75%. ", "lab_check": "Nothing that this method gives for defects in this film has been checked against measurements. Against six measured amorphous oxides with Sn or Mg, HSE06's gaps were on average 31% too narrow, and HISS's and DD-PBE0's 12 and 15% off (root mean squares). What follows is of the same method in oxides of In, Ga and Zn alone. We found no measured barrier or rate that is known to be this defect's, so these values are unchecked. Models of films' anneals and transistors' drift that were built on like calculations have missed their tests against measurements.", "cell": {"atoms": "In50 W10 O105", "side_Å": 13.16, "film's_density_g/cm³": 6.73}, "site": "cell 4, site 127 (In2W), an O that was chosen at random, apart from its cell's others, but its defect then led to a lower form of the cell, in which it needn't be a typical one", "charges": [{"charge": "+2", "start": {"vacant_O_site_in_the_perfect_film,_which_isn't_the_chosen_one": {"its_metals_(and_how_many_O_each_has)": "W at 1.79 Å (6 O), In at 2.22 Å (5 O)", "Bader_charge_e": -1.12, "electron's_potential_energy_over_the_mean_at_O_eV": -0.33}}, "search": "11 relaxations at neighbouring places, 10 NEBs and 6 saddles", "hops": [{"hop": "the vacancy moves", "saddles_on_the_way": 2, "film's_change": {"furthest_move": "O by 3.08 Å", "move_over_0.5_Å": "6 O and 2 In", "bonds_broken": "7 In–O", "bonds_made": "7 In–O and 2 W–O"}, "saddle": {"its_unstable_mode_moves_most": "O", "moving_O's_metals": "In at 2.09 Å (4 O), W at 2.12 Å (6 O), In at 2.38 Å (6 O)", "atoms_within_3.5_Å_of_the_moving_O_xyz": "O 0.00 0.00 0.00; In -0.83 -1.91 0.04; W 1.65 1.22 0.53; In -1.75 1.39 0.83; O 0.08 2.31 0.67; O 1.84 0.08 1.93; O 1.83 1.54 -1.36; O 0.64 -1.28 -2.47; O -1.06 0.03 2.78; In 0.88 0.67 -3.03; O 0.84 -3.14 -0.04; O -3.20 -0.05 0.74; O -2.25 2.33 -1.01", "imaginary_wavenumber_cm⁻¹": 85}, "end": {"metals_about_the_emptied_site": "In3"}, "end_over_the_start_eV": {"r²SCAN": 0.89, "HSE06": 0.77, "DD-PBE0": 0.77, "HISS": 0.67, "HSE06, relaxed": 0.72}, "barrier_eV": {"r²SCAN": 1.72, "HSE06": 1.56, "DD-PBE0": 1.56, "HISS": 1.41, "HSE06, relaxed": 1.48}, "barrier's_range_across_methods": {"eV": 0.31, "percent_of_their_mean": 20}, "zero-point_change_eV": 0.01, "rates": {"100 °C": {"prefactor_THz": 38.0, "log10_of_the_rate_per_second": {"r²SCAN": -9.7, "HSE06": -7.5, "DD-PBE0": -7.5, "HISS": -5.5, "HSE06, relaxed": -6.5}, "range_in_decades": 4.2}, "250 °C": {"prefactor_THz": 42.0, "log10_of_the_rate_per_second": {"r²SCAN": -3.0, "HSE06": -1.4, "DD-PBE0": -1.4, "HISS": 0.0, "HSE06, relaxed": -0.7}, "range_in_decades": 3.0}, "400 °C": {"prefactor_THz": 43.0, "log10_of_the_rate_per_second": {"r²SCAN": 0.7, "HSE06": 1.9, "DD-PBE0": 2.0, "HISS": 3.1, "HSE06, relaxed": 2.5}, "range_in_decades": 2.3}}}, {"hop": "the vacancy moves", "saddles_on_the_way": 3, "film's_change": {"furthest_move": "O by 2.51 Å", "move_over_0.5_Å": "16 O, 6 In and 1 W", "bonds_broken": "16 In–O", "bonds_made": "10 In–O and 2 W–O"}, "saddle": {"its_unstable_mode_moves_most": "O", "moving_O's_metals": "In at 2.17 Å (5 O), In at 2.20 Å (5 O), In at 2.61 Å (6 O), In at 2.65 Å (6 O)", "atoms_within_3.5_Å_of_the_moving_O_xyz": "O 0.00 0.00 0.00; In -1.73 0.53 -1.20; In 1.00 -1.56 1.20; W 2.27 0.26 -1.21; In -0.98 0.87 2.25; In 0.27 2.63 0.10; O -1.68 2.09 0.33; O 1.52 -1.23 -1.88; O 2.64 -0.44 0.49; O 0.73 1.91 1.97; O 2.05 2.05 -0.73; O -0.01 -0.94 2.89; O -1.22 -0.81 -2.79; O -2.87 0.11 1.92", "imaginary_wavenumber_cm⁻¹": 119}, "end": {"metals_about_the_emptied_site": "In4"}, "end_over_the_start_eV": {"r²SCAN": 1.48, "HSE06": 1.28, "DD-PBE0": 1.27, "HISS": 1.07, "HSE06, relaxed": 1.26}, "barrier_eV": {"r²SCAN": 2.06, "HSE06": 1.86, "DD-PBE0": 1.86, "HISS": 1.73, "HSE06, relaxed": 1.83}, "barrier's_range_across_methods": {"eV": 0.33, "percent_of_their_mean": 17}, "zero-point_change_eV": 0.03, "rates": {"100 °C": {"prefactor_THz": 17.0, "log10_of_the_rate_per_second": {"r²SCAN": -14.6, "HSE06": -11.9, "DD-PBE0": -11.9, "HISS": -10.1, "HSE06, relaxed": -11.5}, "range_in_decades": 4.4}, "250 °C": {"prefactor_THz": 23.0, "log10_of_the_rate_per_second": {"r²SCAN": -6.5, "HSE06": -4.6, "DD-PBE0": -4.5, "HISS": -3.3, "HSE06, relaxed": -4.3}, "range_in_decades": 3.1}, "400 °C": {"prefactor_THz": 25.0, "log10_of_the_rate_per_second": {"r²SCAN": -2.0, "HSE06": -0.5, "DD-PBE0": -0.5, "HISS": 0.4, "HSE06, relaxed": -0.3}, "range_in_decades": 2.4}}}]}, {"charge": "0", "start": {"vacant_O_site_in_the_perfect_film": {"its_metals_(and_how_many_O_each_has)": "W at 1.90 Å (6 O), In at 2.23 Å (5 O), In at 2.24 Å (5 O)", "Bader_charge_e": -1.2, "electron's_potential_energy_over_the_mean_at_O_eV": -0.31}, "trapped_electrons": {"of_the_highest_filled_level": "In with 3 O has 21% (and gains 0.61 e), In with 4 O has 17% (and gains 0.49 e)", "closest_of_those_metals": "In–In at 2.85 Å, against 3.50 in the perfect film"}}, "search": "14 relaxations at neighbouring places, 12 NEBs and 13 saddles", "ionising": "It can give electrons to the conduction band. In r²SCAN the lowest such way found has its top 0.27 eV over the start. That is only an upper bound, and has no rate, since the band lies well over its true edge at this k-point.", "hops": "None with a converged saddle and its electrons trapped all the way was found within about 3.5 eV, which doesn't show that there is none.", "notes": ["The search went on past any minimum in which its electrons stayed on the same two metals, or in the same lone pair of a Sn, Sb or Ge, and counted that as its own site."]}], "note_on_the_runs": "A run of rough relaxations has up to four, with the time of all and the steps of the longest.", "run_times": ["rough r²SCAN relaxations of a search, in our DFT code, 7 runs (164 atoms): 264 to 1,095 s each on 4 vCPUs (AMD EPYC, Intel Xeon).", "rough r²SCAN bands, with their saddles and descents, in our DFT code, 22 runs (164 atoms): 269 to 5,683 s each on 4 vCPUs (AMD EPYC, Intel Xeon).", "r²SCAN saddle search and single point, in our DFT code, 3 runs (164 atoms): 260 to 1,112 s each on 8 vCPUs (AMD EPYC, Intel Xeon).", "single points in HSE06, DD-PBE0, HISS, with the search for lower states, in our DFT code, 4 runs (164 atoms): 43 to 47 s each on one H100.", "HSE06 saddle search and single point, in our DFT code, 2 runs (164 atoms): 37 to 49 s each on one H100.", "r²SCAN relaxation and single point, in our DFT code, 2 runs (164 atoms): 519 to 679 s each on 8 vCPUs (Intel Xeon).", "HSE06 relaxation and single point, in our DFT code, 2 runs (164 atoms): 24 s each on one H100.", "the whole cell's rough r²SCAN force constants, by finite differences, in our DFT code, 3 runs (164 atoms): 169 to 192 s each on one H100."]}